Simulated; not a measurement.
{"material": "amorphous Al₆₄Si₃₆ oxynitride with 9% N", "family": "silicate, aluminate and oxynitride glasses", "design": {"Al": 64, "Mg": 0, "Sr": 0, "La": 0, "Y": 0, "Sc": 0, "Ta": 0, "Ti": 0, "nitrogen": 9}, "nominal_atomic_percent": {"Al": 24.54, "Si": 13.81, "O": 56.1, "N": 5.55}, "method": "One small cell of this glass, which a learned potential quenched from the melt. r²SCAN in the DFT code relaxed the atoms without spin, in a cell whose volume the potential had set, and HSE06 was run on the result. A gap lies between a cell's highest filled and lowest empty levels at Γ, so tail and defect states count. The formation energy is from the elements' crystals and O₂ and N₂ molecules, with no correction. The quench is many orders of magnitude faster than any real melt's, and the glass has no hydrogen or pores, so a deposited film may be denser or lighter. This composition may crystallise, unmix or lose nitrogen when it is really melted.", "check_against_measurements": "None of these values has been checked against measurements.", "atoms_in_the_cell": {"Al": 20, "N": 4, "O": 46, "Si": 11}, "shows_crystalline_order": false, "formation_energy_ev_per_atom": -2.859, "r2scan_gap_ev": 3.879, "hse06_gap_ev": 4.849, "relaxation": {"converged": true, "steps": 5, "energy_change_ev": -0.072, "largest_force_left_ev_per_angstrom": 0.025}, "structure_from_the_learned_potential": {"cubic_cell_side_angstrom": 10.012, "positions_angstrom": {"Al": [[6.919, 5.352, 1.715], [6.7, 4.967, 6.683], [2.065, 9.668, 8.902], [3.289, 6.831, 5.457], [3.677, 4.749, 6.936], [5.371, 0.146, 3.989], [9.105, 8.804, 9.952], [8.177, 7.758, 6.848], [5.544, 2.63, 8.51], [1.693, 4.202, 4.223], [2.926, 3.869, 9.501], [9.724, 6.73, 2.424], [4.541, 0.366, 1.133], [1.855, 2.384, 6.887], [9.106, 3.068, 5.925], [9.606, 0.429, 7.914], [2.268, 1.736, 1.163], [0.204, 4.3, 1.199], [8.673, 9.448, 4.677], [3.87, 7.708, 8.44]], "N": [[6.317, 6.831, 2.693], [4.712, 9.268, 2.563], [8.187, 1.917, 2.085], [7.202, 2.755, 9.336]], "O": [[8.022, 7.988, 8.786], [2.545, 7.861, 9.643], [7.264, 7.925, 5.209], [3.474, 6.921, 1.993], [9.581, 4.0, 9.554], [9.536, 6.745, 6.34], [1.311, 1.1, 7.97], [0.658, 5.768, 3.989], [2.457, 3.807, 7.788], [9.102, 2.114, 7.472], [8.737, 5.258, 1.988], [1.749, 3.329, 0.647], [7.913, 2.865, 4.714], [3.25, 3.737, 3.404], [3.206, 1.612, 6.173], [3.861, 6.544, 7.136], [2.857, 5.099, 5.415], [8.234, 4.216, 7.122], [6.836, 5.785, 0.016], [0.835, 3.215, 5.616], [3.858, 1.842, 1.97], [8.851, 9.471, 6.524], [4.665, 7.196, 4.407], [8.623, 0.516, 9.67], [9.643, 0.883, 4.132], [0.859, 0.98, 1.785], [5.368, 1.157, 7.607], [6.143, 0.738, 0.657], [5.609, 2.025, 3.643], [4.262, 2.846, 9.605], [5.371, 7.862, 9.258], [6.546, 5.358, 5.029], [7.171, 0.308, 4.095], [0.448, 3.307, 2.892], [6.819, 6.536, 7.448], [3.417, 9.311, 7.708], [2.983, 0.4, 0.212], [9.265, 8.026, 1.4], [3.263, 5.532, 9.759], [5.715, 4.053, 2.148], [0.406, 9.059, 8.824], [9.596, 7.982, 3.981], [1.852, 7.735, 5.359], [4.757, 9.68, 5.497], [5.302, 4.06, 7.277], [1.113, 5.992, 1.294]], "Si": [[6.702, 7.01, 9.042], [7.316, 1.908, 3.584], [2.541, 6.597, 0.704], [0.438, 7.036, 5.059], [4.573, 3.116, 2.767], [8.546, 3.342, 8.545], [4.202, 0.477, 6.754], [6.381, 6.81, 4.391], [4.788, 7.611, 2.662], [9.845, 1.732, 2.751], [7.53, 1.507, 0.466]]}}, "structure_relaxed_by_dft": {"cubic_cell_side_angstrom": 10.012, "positions_angstrom": {"Al": [[6.922, 5.359, 1.709], [6.671, 4.967, 6.698], [2.066, 9.654, 8.908], [3.277, 6.848, 5.461], [3.669, 4.76, 6.942], [5.37, 0.14, 3.992], [9.126, 8.802, 9.951], [8.182, 7.76, 6.858], [5.536, 2.612, 8.529], [1.701, 4.201, 4.22], [2.931, 3.865, 9.51], [9.718, 6.742, 2.421], [4.54, 0.379, 1.144], [1.855, 2.39, 6.913], [9.101, 3.064, 5.918], [9.619, 0.427, 7.914], [2.254, 1.732, 1.16], [0.204, 4.302, 1.189], [8.677, 9.443, 4.666], [3.895, 7.717, 8.44]], "N": [[6.315, 6.832, 2.694], [4.703, 9.271, 2.568], [8.187, 1.91, 2.073], [7.197, 2.744, 9.33]], "O": [[8.02, 8.006, 8.782], [2.561, 7.862, 9.644], [7.262, 7.918, 5.206], [3.483, 6.911, 1.989], [9.571, 3.984, 9.549], [9.523, 6.734, 6.337], [1.314, 1.101, 7.993], [0.671, 5.762, 3.99], [2.458, 3.821, 7.798], [9.121, 2.116, 7.462], [8.746, 5.257, 1.98], [1.746, 3.332, 0.645], [7.906, 2.869, 4.702], [3.258, 3.769, 3.398], [3.219, 1.632, 6.203], [3.884, 6.558, 7.126], [2.855, 5.113, 5.42], [8.209, 4.208, 7.121], [6.866, 5.788, 0.01], [0.838, 3.218, 5.625], [3.846, 1.856, 1.978], [8.864, 9.464, 6.513], [4.654, 7.237, 4.406], [8.631, 0.517, 9.669], [9.653, 0.875, 4.117], [0.821, 0.969, 1.735], [5.394, 1.141, 7.624], [6.145, 0.72, 0.655], [5.608, 2.024, 3.642], [4.241, 2.815, 9.603], [5.382, 7.86, 9.277], [6.482, 5.363, 5.049], [7.179, 0.303, 4.079], [0.462, 3.286, 2.89], [6.814, 6.541, 7.449], [3.417, 9.316, 7.712], [2.981, 0.397, 0.216], [9.26, 8.037, 1.402], [3.295, 5.525, 9.764], [5.721, 4.055, 2.122], [0.409, 9.043, 8.802], [9.586, 7.963, 3.977], [1.833, 7.739, 5.372], [4.776, 9.688, 5.512], [5.286, 4.06, 7.308], [1.12, 5.998, 1.286]], "Si": [[6.721, 7.012, 9.042], [7.311, 1.9, 3.573], [2.555, 6.588, 0.696], [0.426, 7.028, 5.053], [4.575, 3.125, 2.759], [8.537, 3.333, 8.539], [4.216, 0.491, 6.764], [6.36, 6.811, 4.395], [4.773, 7.618, 2.676], [9.844, 1.723, 2.739], [7.523, 1.494, 0.455]]}}, "run_times": ["a learned potential's quench at 7 K/ps in LAMMPS, 4 melts to a run, 4 runs (399 atoms): 3,875 to 6,400 s each on 4 vCPUs (AMD EPYC).", "a learned potential's quench of 6 small cells in LAMMPS (81 atoms): 219 s on 4 vCPUs (AMD EPYC).", "r²SCAN relaxation, 6 runs (78 to 81 atoms): 11 to 35 s each on 16 vCPUs (AMD EPYC).", "r²SCAN single point, 6 runs (78 to 81 atoms): 5 to 18 s each on 16 vCPUs (AMD EPYC, Intel Xeon).", "HSE06 single point, 6 runs (78 to 81 atoms): 21 to 51 s each on 16 vCPUs (Intel Xeon)."]}